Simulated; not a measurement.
{"formula": "RbNb3O8", "space_group": "Pmmn", "property": "orbital make-up of the electronic states", "method": {"name": "r²SCAN, with Löwdin's projections of the states", "program": "our DFT code", "known_error": "In our tests on 61 crystals, our DFT code and VASP agreed within 0.05 eV on a centre and 1 point on a share nine times in ten, but another choice of orbitals often changes a share by 10 to 60% of itself, and typically moves a centre by 0.1 eV, or by 0.3 for an early metal's d and 0.7 for a metal's p."}, "notes": ["Our DFT code projects the states on free atoms' orbitals, made orthogonal by Löwdin's method, and our own script averages over energy, so counts and shares are approximate.", "A shell's centre is the mean energy of the middle 80% of its filled states, over all its element's atoms, and its marks are the means around their 10% and 90% points. Its count includes its share of the bonds, so a formally empty shell has one too.", "What a shell has below the lowest energy that is counted, as in the 2s bands of N, O and F, is left out, so its count can be short.", "Energies are from the valence-band top, and states are counted down to −12 eV, or −17 for Rb 4p. A shell may have gaps between its marks, so its centre is a mean and needn't be a level. Weight in a distant band can pull a mark far out, and the centre too.", "The shares of the highest filled and the lowest empty state are means over any states that are degenerate with them. Those within 0.3 eV can differ, since a flatter band nearby can outweigh that state.", "The rest of the states lies in shells that aren't named, such as most elements' outer s, or in no orbital, as between the atoms. Most metals' empty p shells aren't projected on, so their neighbours' counts and shares take in part of that weight.", "These states are calculated without spin–orbit coupling, which would split Rb 4p.", "The remaining notes are on the crystal's structure and ground state.", "In a wide-gap oxide of Ti, V, Nb, Ta, Mo or W, the gap in r²SCAN is typically 0 to 15% below the measured edge of absorption, by our tests."], "structure": {"origin_choice": 2, "cell": {"a": 3.804, "b": 9.122, "c": 11.204}, "sites": [["Rb", "2a", 0.25, 0.25, 0.0524], ["Nb", "2b", 0.25, 0.75, 0.4882], ["Nb", "4e", 0.25, 0.0617, 0.7222], ["O", "2a", 0.25, 0.25, 0.5622], ["O", "2a", 0.25, 0.25, 0.8036], ["O", "4e", 0.25, 0.5524, 0.8476], ["O", "4e", 0.25, 0.5939, 0.3279], ["O", "4e", 0.25, 0.5961, 0.5907]], "relaxed_in": "r²SCAN", "starting_structure": "a guess, made by putting other elements into another crystal's structure, and relaxing or resizing it with learned potentials"}, "values": {"filled_shells": {"Rb 4p": {"electrons_per_atom": 6.0, "centre_eV": -8.18, "lower_mark_eV": -8.4, "upper_mark_eV": -8.0}, "Nb 4d": {"electrons_per_atom": 2.5, "centre_eV": -3.22, "lower_mark_eV": -4.8, "upper_mark_eV": -1.5}, "O 2p": {"electrons_per_atom": 4.8, "centre_eV": -2.01, "lower_mark_eV": -4.3, "upper_mark_eV": -0.5}}, "shares_within_0.3_eV_of_the_valence_band_top_percent": {"O 2p": 97, "Nb 4d": 1, "the rest": 2}, "shares_within_0.3_eV_of_the_conduction_band_bottom_percent": {"Nb 4d": 94, "O 2p": 5, "the rest": 1}, "shares_of_the_highest_filled_state_percent": {"O 2p": 98, "Nb 4d": 1, "the rest": 1}, "shares_of_the_lowest_empty_state_percent": {"Nb 4d": 97, "O 2p": 3}}, "ground_state": {"method": "r²SCAN", "program": "our DFT code", "energy_above_hull_meV_per_atom": 0, "magnetic_order": "none"}, "notes_on_the_results": {"notes": ["The highest energy at which Rb 4p holds most of the states is −7.93 eV, and the next band begins 2.80 eV above that."]}, "run_times": {"this_property": ["Our DFT code, r²SCAN single point with density of states (24 atoms, 63 k-points, 450-point k-mesh for the density of states): 50 s on 16 vCPUs (Intel Xeon)."]}}